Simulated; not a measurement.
{"formula": "Cs2KLuAs2", "space_group": "Ibam", "property": "band gap", "method": {"name": "HSE06, without phonons or spin–orbit coupling, but for the values that name the coupling", "program": "dft", "known_error": "In our tests on 150 semiconductors to which it gave 1 to 4 eV, HSE06 missed the measured gap by 0.3 eV on average, and was up to about 1 eV too narrow in ionic ones."}, "notes": ["Coordinates of k are in the reciprocal axes of the conventional cell."], "values": {"band_gap_eV": 1.8, "gap_type": "direct", "valence_top_at": "Γ", "conduction_bottom_at": "Γ", "least_direct_gap_eV": 1.8, "band_gap_with_spin_orbit_eV": 1.79}, "structure": {"cell": {"a": 7.663, "b": 16.223, "c": 7.161}, "sites": [["Cs", "8j", 0.2271, 0.1834, 0], ["K", "4a", 0, 0, 0.25], ["Lu", "4b", 0.5, 0, 0.25], ["As", "8j", 0.1959, 0.4073, 0]], "relaxed_in": "r²SCAN+rVV10", "starting_structure": "a guess, made by putting other elements into another crystal's structure, and relaxing or resizing it with learned potentials"}, "ground_state": {"method": "r²SCAN+rVV10", "program": "dft", "energy_above_hull_meV_per_atom": 0, "band_gap_eV": 1.56, "magnetic_order": "none"}, "notes_on_the_results": {"notes": ["The valence bands are as high at a point near k = (0, 0.5, 0), to within 0.01 eV.", "The gap with spin–orbit coupling is HSE06's, less the 0.01 eV that the coupling takes from the gap in r²SCAN on this structure."]}, "run_times": {"this_property": ["HSE06 single point with band energies (12 atoms, 32 k-points, bands at 2 k-points): 22 s on 16 vCPUs (AMD EPYC).", "r²SCAN single point, 2 runs (12 atoms): 15 s (24 k-points) and 30 s (96 k-points) on 4 vCPUs (Intel Xeon).", "r²SCAN single point with band energies, 2 runs (12 atoms, 24 k-points): 19 s (bands at 11 k-points) and 33 s (bands at 30 k-points) on 4 vCPUs (Intel Xeon).", "r²SCAN+SOC single point with band energies (12 atoms, 24 k-points, with a search for the band edges over many further k-points): 18 s on 16 vCPUs (AMD EPYC).", "Together these used 17 vCPU-minutes.", "Of these, the runs added for a study of the band edges with spin–orbit coupling (methods run: r²SCAN, r²SCAN+SOC) used 11 vCPU-minutes.", "A calculation may also rest on runs that weren't added for it."]}}